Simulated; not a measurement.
{"material": "One layer of SnS₂ on one polar layer of α-In₂Se₃-type In₂Te₃, in both of its polarities", "series": ["One layer of a semiconductor on one of α-In₂Se₃-type In₂Te₃: the semiconductor, and with it the polar layer's strain changes", "One layer of SnS₂ on one polar layer: the polar layer, and with it that layer's strain changes"], "method": "Plane-wave PAW DFT in VASP, with static nuclei and a dipole correction, for a free-standing stack. It's relaxed in r²SCAN+rVV10 at 380 eV and 6×6 k-points, and again in each of rev-vdW-DF2 and optB86b-vdW, on that method's own lattice. The cell has 2×2 of the semiconductor, on its own lattice, over √3×√3 of the polar layer, which is strained to fit it. Their lattices are 30° apart. HSE06-D3(BJ) gives single points on the r²SCAN+rVV10 structures, at 350 eV and 3×3 k-points. Levels are generalised Kohn–Sham ones, on the mesh and the lines of symmetry, or for HSE06 on its mesh and at the main method's edges and valleys. Spin–orbit coupling is left out unless it's named, and starts with spin were tried in r²SCAN+rVV10. Each layer's type of structure is assumed, and it may never have been made in that form. In each polarity, every registry in which the layers share a threefold axis was roughly relaxed in rev-vdW-DF2, with the semiconductor as it is and turned by 60°, and all methods take the lowest. No lower symmetry was tried. Where the gap is small in r²SCAN+rVV10, rev-vdW-DF2 and optB86b-vdW, the levels, the step and any moved electrons are from a single point with a smearing of 0.01 eV, in place of 0.05. Where a gap is closed, or so small that the smearing lets charge cross it, those k-points are too few. So unless a doubt says otherwise, the levels there, and any step and moved electrons, are from single points with 18×18 k-points and a smearing of 0.01 eV. Without spin–orbit coupling, so are the other polarity's step and levels, and the energy between the polarities, which then sets the binding energy of the one with the smaller gap. The structures keep the usual settings. The FFT grids are set by hand, so that compared runs share them, and VASP warns wherever one is under its accurate size.", "definitions": "The binding energy is against the layers alone on the same lattice, per area of one interface, and a spacing is between the facing planes of atoms. The potential's step is the electrostatic potential in the vacuum above less that below, and so is positive where the dipole points up. An electron's vacuum level is that much higher below than above. The polarisation is the dipole per area, which is ε₀ times the step. The moved electrons are those that cross the middle of a gap as the layers are put together. A layer's edge is its highest filled or lowest empty state that lies mostly on its atoms, and is null if under 70% of that state does, if it may be a nearly free state, if the filled and empty bands cross, or if none was among the calculated bands. An offset between the layers' edges is also null if it's under 0.2 eV and the bands overlap by over 0.05 eV.", "known_errors": ["These junctions weren't checked against measurements. The polar layer's strain moves its band edges, and a real junction would have a moiré in its place.", "These methods' gaps, HSE06's included, are usually under a free layer's quasiparticle gap, so they can close the gap, and move charge across it, where a real junction wouldn't."], "doubts": ["Some of these results are doubtful; see the notes after them."], "layers_from_the_bottom": [{"layer": "α-In₂Se₃-type In₂Te₃", "structure": "of α-In₂Se₃'s type", "r²SCAN+rVV10": {"own_lattice_constant_A": 4.324, "strain_percent": -2.39, "size_of_its_own_step_V": 1.033}}, {"layer": "SnS₂", "structure": "octahedral (T)", "r²SCAN+rVV10": {"own_lattice_constant_A": 3.655, "strain_percent": 0.0, "size_of_its_own_step_V": 0.0}}], "polarities": {"its dipole towards the semiconductor, which lies on its fourfold side": {"rev-vdW-DF2's_rough_energy_in_each_registry_meV_per_A2": [0.0, 0.05, 0.11], "binding_energy_meV_per_A2": {"r²SCAN+rVV10": 12.57}, "spacing_A": {"r²SCAN+rVV10": 3.57, "rev-vdW-DF2": 3.42, "optB86b-vdW": 3.42}, "potential's_step_V": {"r²SCAN+rVV10": 0.45}, "electrons_moved_up_to_the_semiconductor_1e12_per_cm2": {"r²SCAN+rVV10": [13.74]}, "note_on_the_edges": "In r²SCAN+rVV10, rev-vdW-DF2 and optB86b-vdW the filled and empty bands cross or nearly touch, so there is little or no gap.", "alignment": {"r²SCAN+rVV10": "gapless or nearly so, with filled and empty bands that cross or touch", "rev-vdW-DF2": "gapless or nearly so, with filled and empty bands that cross or touch", "optB86b-vdW": "gapless or nearly so, with filled and empty bands that cross or touch"}, "semiconductor's_valence_and_conduction_edges_over_the_polar_layer's_eV": {"r²SCAN+rVV10": [null, null], "rev-vdW-DF2": [null, null], "optB86b-vdW": [null, null]}, "semiconductor's_edges_against_the_vacuum_below_the_polar_layer_eV": {"r²SCAN+rVV10": [null, null], "rev-vdW-DF2": [null, null], "optB86b-vdW": [null, null]}}, "its dipole away from the semiconductor, which lies on its sixfold side": {"rev-vdW-DF2's_rough_energy_in_each_registry_meV_per_A2": [0.0, 0.02, 0.16], "binding_energy_meV_per_A2": {"r²SCAN+rVV10": 12.4}, "spacing_A": {"r²SCAN+rVV10": 3.55, "rev-vdW-DF2": 3.4, "optB86b-vdW": 3.4}, "potential's_step_V": {"r²SCAN+rVV10": -1.048, "rev-vdW-DF2": -0.983, "optB86b-vdW": -0.976, "HSE06-D3(BJ)": -1.048}, "electrons_moved_up_to_the_semiconductor_1e12_per_cm2": {"r²SCAN+rVV10": [1.23]}, "gap_eV": {"r²SCAN+rVV10": 0.406, "HSE06": 0.786}, "valence_and_conduction_edges_against_the_vacuum_above_eV": {"r²SCAN+rVV10": [-5.618, -5.212], "HSE06": [-5.766, -4.981]}, "their_places_in_the_common_cell's_folded_zone": {"r²SCAN+rVV10": ["0.40 of the way from Γ to K, with 100% and 0% on the layers from the bottom", "Γ, with 1% and 99% on the layers from the bottom"], "HSE06": ["0.40 of the way from Γ to K, with 100% and 0% on the layers from the bottom", "Γ, with 1% and 99% on the layers from the bottom"]}, "alignment": {"r²SCAN+rVV10": "staggered, with the valence edge on the polar layer and the conduction edge on the semiconductor", "rev-vdW-DF2": "broken, or nearly so, with the valence edge on the polar layer and the conduction edge on the semiconductor", "optB86b-vdW": "broken, or nearly so, with the valence edge on the polar layer and the conduction edge on the semiconductor", "HSE06": "staggered, with the valence edge on the polar layer and the conduction edge on the semiconductor"}, "semiconductor's_valence_and_conduction_edges_over_the_polar_layer's_eV": {"r²SCAN+rVV10": [-1.506, -0.431], "rev-vdW-DF2": [-1.367, -0.465], "optB86b-vdW": [-1.377, -0.462], "HSE06": [-1.646, -0.38]}, "semiconductor's_edges_against_the_vacuum_below_the_polar_layer_eV": {"r²SCAN+rVV10": [-6.077, -4.164], "rev-vdW-DF2": [-5.966, -4.535], "optB86b-vdW": [-5.931, -4.474], "HSE06": [-6.365, -3.933]}}}, "changes_as_the_dipole_turns_towards_the_semiconductor": {"energy_meV_per_A2": {"r²SCAN+rVV10": -0.18, "rev-vdW-DF2": -0.7, "optB86b-vdW": -0.73}, "methods_agree_on_the_lower_polarity": "yes", "potential's_step_V": {"r²SCAN+rVV10": 1.498, "rev-vdW-DF2": 1.015, "optB86b-vdW": 1.034}, "mean_electrostatic_potential_at_the_semiconductor's_atoms_over_the_polar_layer's_V": {"r²SCAN+rVV10": 0.49, "rev-vdW-DF2": 0.185, "optB86b-vdW": 0.196}}, "r²SCAN+rVV10_structure_with_the_dipole_towards_the_semiconductor": {"cell_A": [[6.3309, -3.6552, 0.0], [6.3309, 3.6552, 0.0], [0.0, 0.0, 28.0]], "fractional_positions": {"Te": "0.6668 0.9999 0.2500; 0.0000 0.0000 0.3697; 0.6641 0.0026 0.5170; 0.9999 0.3333 0.2500; 0.3333 0.3333 0.3687; 0.0026 0.3333 0.5170; 0.3333 0.6668 0.2500; 0.6667 0.6667 0.3697; 0.3333 0.6641 0.5170", "In": "0.3334 0.9997 0.3042; 0.0000 0.0000 0.4671; 0.6670 0.3334 0.3042; 0.3333 0.3333 0.4658; 0.9997 0.6670 0.3042; 0.6667 0.6667 0.4671", "S": "0.8356 0.8311 0.6448; 0.1665 0.1677 0.7498; 0.8311 0.3333 0.6448; 0.1677 0.6658 0.7498; 0.3333 0.8356 0.6448; 0.6658 0.1665 0.7498; 0.3333 0.3333 0.6444; 0.6667 0.6667 0.7496", "Sn": "0.0000 0.0000 0.6977; 0.0002 0.4995 0.6973; 0.5003 0.0002 0.6973; 0.4995 0.5003 0.6973"}}, "notes_on_the_results": {"doubts": ["In r²SCAN+rVV10, rev-vdW-DF2 and optB86b-vdW the gap with the dipole towards the semiconductor is under 0.15 eV, or closed (bands that overlap can show as a negative gap, or as a small positive one). So small a gap is rough, since the k-mesh and the smearing can move it by a few hundredths of an eV or more.", "In rev-vdW-DF2 and optB86b-vdW the gap with the dipole away from the semiconductor is under 0.15 eV, or closed (bands that overlap can show as a negative gap, or as a small positive one). So small a gap is rough, since the k-mesh and the smearing can move it by a few hundredths of an eV or more.", "No result for rev-vdW-DF2, spin–orbit coupling: A gap is closed or nearly so, which needs a fine k-mesh. In this cell, spinors on that mesh would take too long.", "No result for HSE06: VASP's electrons didn't converge."]}, "run_times": ["r²SCAN+rVV10 relaxation in VASP, 5 runs (3 to 5 atoms): 62 to 462 s each on 8 vCPUs (AMD EPYC).", "rev-vdW-DF2 relaxation in VASP, 3 runs (3 to 5 atoms): 92 to 204 s each on 8 vCPUs (AMD EPYC).", "rev-vdW-DF2 relaxation in VASP, 8 runs (27 atoms): 561 to 1,027 s each on 32 vCPUs (AMD EPYC, Intel Xeon).", "r²SCAN+rVV10 relaxation in VASP, 2 runs (27 atoms): 963 to 1,409 s each on 32 vCPUs (AMD EPYC).", "r²SCAN+rVV10 single point and bands in VASP, 5 runs (27 atoms): 888 to 3,566 s each on 32 vCPUs (AMD EPYC).", "r²SCAN+rVV10 single points in VASP (12 atoms): 579 s on 16 vCPUs (Intel Xeon).", "rev-vdW-DF2 single point and bands in VASP, 6 runs (27 atoms): 536 to 1,461 s each on 32 vCPUs (AMD EPYC, Intel Xeon).", "rev-vdW-DF2 single point and bands with spin–orbit coupling in VASP, 4 runs (27 atoms): 1,967 to 5,422 s each on 32 vCPUs (AMD EPYC, Intel Xeon).", "rev-vdW-DF2 single points in VASP (12 atoms): 603 s on 8 vCPUs (AMD EPYC).", "optB86b-vdW relaxation in VASP, 3 runs (3 to 5 atoms): 85 to 180 s each on 8 vCPUs (AMD EPYC, Intel Xeon).", "optB86b-vdW relaxation in VASP, 2 runs (27 atoms): 652 to 821 s each on 32 vCPUs (AMD EPYC).", "optB86b-vdW single point and bands in VASP, 6 runs (27 atoms): 625 to 1,142 s each on 32 vCPUs (AMD EPYC, Intel Xeon).", "optB86b-vdW single points in VASP (12 atoms): 371 s on 8 vCPUs (AMD EPYC).", "r²SCAN+rVV10 single points with spin in VASP, 2 runs (27 atoms): 1,754 to 3,550 s each on 32 vCPUs (AMD EPYC).", "r²SCAN+rVV10 single points of the layers, together and alone, in VASP, 2 runs (27 atoms): 600 to 1,383 s each on 32 vCPUs (AMD EPYC).", "HSE06-D3(BJ) single point in VASP (27 atoms): 2,079 s on 32 vCPUs (AMD EPYC).", "hybrid's single point in VASP, with no result: 18,605 s on 32 vCPUs (Intel Xeon)."]}